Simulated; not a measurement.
{"series": "On a face-centred cubic metal's (111) face with an adatom, a metal atom takes 1 I and then 1 PMe₃", "what_changes": "the metal", "about": "These values are gathered from the members' own records, and the series may have further members that aren't given here. A pair of members is compared in the methods that have both. The methods disagree on it if two put it in opposite orders, each by more than any stated margin, and it's otherwise too close to tell if one is within that margin. Signs are counted likewise. A percentage is null where the mean size is within the margin. Agreement between methods doesn't show that they're right.", "quantities": [{"quantity": "the energy to take up the last ligand, in eV", "methods_and_checks": ["A model of a step in thermal atomic layer etching. Materials and reagents are varied systematically, so this pair needn't be a known or workable etch. Each value is the energy of its equation's right side less the left, so a large positive one is a very unfavourable step. What isn't in square brackets is a gas. Each gas is the one written molecule, though some would condense or form dimers, as those of Al and Ga do strongly. Plane-wave PAW DFT, with no zero-point terms. Learned potentials proposed the structures, r²SCAN+rVV10 converged them, and any other method is a single point on those. RPBE has no dispersion term, so can put a state that dispersion binds, as it does a large adsorbed molecule, far too high. This sort of step hasn't been checked against measurements on surfaces."], "members": [{"member": "Ag", "note": "[Ag with 1 I] + PMe₃ → [Ag with 1 I and 1 PMe₃]. PMe₃ is trimethylphosphine.", "r²SCAN+rVV10": -1.56, "rev-vdW-DF2": -1.4, "RPBE": -0.73}, {"member": "Cu", "note": "[Cu with 1 I] + PMe₃ → [Cu with 1 I and 1 PMe₃]. PMe₃ is trimethylphosphine.", "r²SCAN+rVV10": -1.99, "rev-vdW-DF2": -1.73, "RPBE": -1.01}], "agreement": {"margin": 0.03, "all methods but RPBE": {"on_each_member's_sign": {"agree": 2, "disagree": 0}, "on_each_pair's_order": {"agree": 1, "disagree": 0}}, "all methods": {"on_each_member's_sign": {"agree": 2, "disagree": 0}, "on_each_pair's_order": {"agree": 1, "disagree": 0}}, "rev-vdW-DF2 against r²SCAN+rVV10": {"on_each_member's_sign": {"agree": 2, "disagree": 0}, "on_each_pair's_order": {"agree": 1, "disagree": 0}, "mean_difference": 0.21, "mean_absolute_difference_as_percent_of_the_mean_size": 11.8, "mean_absolute_difference_in_changes_between_members_as_percent_of_their_mean_size": 23.3}, "RPBE against r²SCAN+rVV10": {"on_each_member's_sign": {"agree": 2, "disagree": 0}, "on_each_pair's_order": {"agree": 1, "disagree": 0}, "mean_difference": 0.905, "mean_absolute_difference_as_percent_of_the_mean_size": 51.0, "mean_absolute_difference_in_changes_between_members_as_percent_of_their_mean_size": 34.9}}}, {"quantity": "the energy for the atom to leave with its ligands, in eV", "methods_and_checks": ["A model of a step in thermal atomic layer etching. Materials and reagents are varied systematically, so this pair needn't be a known or workable etch. Each value is the energy of its equation's right side less the left, so a large positive one is a very unfavourable step. What isn't in square brackets is a gas. Each gas is the one written molecule, though some would condense or form dimers, as those of Al and Ga do strongly. Plane-wave PAW DFT, with no zero-point terms. Learned potentials proposed the structures, r²SCAN+rVV10 converged them, and any other method is a single point on those. RPBE has no dispersion term, so can put a state that dispersion binds, as it does a large adsorbed molecule, far too high. This sort of step hasn't been checked against measurements on surfaces."], "members": [{"member": "Ag", "note": "[Ag with 1 I and 1 PMe₃] → [flat surface] + AgI(PMe₃).", "r²SCAN+rVV10": 2.12, "rev-vdW-DF2": 1.72, "RPBE": 0.41}, {"member": "Cu", "note": "[Cu with 1 I and 1 PMe₃] → [flat surface] + CuI(PMe₃).", "r²SCAN+rVV10": 2.56, "rev-vdW-DF2": 2.07, "RPBE": 0.68}], "agreement": {"margin": 0.03, "all methods but RPBE": {"on_each_member's_sign": {"agree": 2, "disagree": 0}, "on_each_pair's_order": {"agree": 1, "disagree": 0}}, "all methods": {"on_each_member's_sign": {"agree": 2, "disagree": 0}, "on_each_pair's_order": {"agree": 1, "disagree": 0}}, "rev-vdW-DF2 against r²SCAN+rVV10": {"on_each_member's_sign": {"agree": 2, "disagree": 0}, "on_each_pair's_order": {"agree": 1, "disagree": 0}, "mean_difference": -0.445, "mean_absolute_difference_as_percent_of_the_mean_size": 19.0, "mean_absolute_difference_in_changes_between_members_as_percent_of_their_mean_size": 20.5}, "RPBE against r²SCAN+rVV10": {"on_each_member's_sign": {"agree": 2, "disagree": 0}, "on_each_pair's_order": {"agree": 1, "disagree": 0}, "mean_difference": -1.79, "mean_absolute_difference_as_percent_of_the_mean_size": 76.7, "mean_absolute_difference_in_changes_between_members_as_percent_of_their_mean_size": 38.6}}}, {"quantity": "the energy of the whole removal from this site, in eV", "methods_and_checks": ["A model of a step in thermal atomic layer etching. Materials and reagents are varied systematically, so this pair needn't be a known or workable etch. Each value is the energy of its equation's right side less the left, so a large positive one is a very unfavourable step. What isn't in square brackets is a gas. Each gas is the one written molecule, though some would condense or form dimers, as those of Al and Ga do strongly. Plane-wave PAW DFT, with no zero-point terms. Learned potentials proposed the structures, r²SCAN+rVV10 converged them, and any other method is a single point on those. RPBE has no dispersion term, so can put a state that dispersion binds, as it does a large adsorbed molecule, far too high. This sort of step hasn't been checked against measurements on surfaces."], "members": [{"member": "Ag", "note": "[surface] + HI + PMe₃ → [flat surface] + AgI(PMe₃) + 0.5 H₂.", "r²SCAN+rVV10": -1.27, "rev-vdW-DF2": -1.18, "RPBE": -1.28}, {"member": "Cu", "note": "[surface] + HI + PMe₃ → [flat surface] + CuI(PMe₃) + 0.5 H₂.", "r²SCAN+rVV10": -1.44, "rev-vdW-DF2": -1.37, "RPBE": -1.52}], "agreement": {"margin": 0.03, "all methods but RPBE": {"on_each_member's_sign": {"agree": 2, "disagree": 0}, "on_each_pair's_order": {"agree": 1, "disagree": 0}}, "all methods": {"on_each_member's_sign": {"agree": 2, "disagree": 0}, "on_each_pair's_order": {"agree": 1, "disagree": 0}}, "rev-vdW-DF2 against r²SCAN+rVV10": {"on_each_member's_sign": {"agree": 2, "disagree": 0}, "on_each_pair's_order": {"agree": 1, "disagree": 0}, "mean_difference": 0.08, "mean_absolute_difference_as_percent_of_the_mean_size": 5.9, "mean_absolute_difference_in_changes_between_members_as_percent_of_their_mean_size": 11.8}, "RPBE against r²SCAN+rVV10": {"on_each_member's_sign": {"agree": 2, "disagree": 0}, "on_each_pair's_order": {"agree": 1, "disagree": 0}, "mean_difference": -0.045, "mean_absolute_difference_as_percent_of_the_mean_size": 3.3, "mean_absolute_difference_in_changes_between_members_as_percent_of_their_mean_size": 41.2}}}, {"quantity": "the energy of the whole removal from the bulk crystal, in eV", "methods_and_checks": ["A model of a step in thermal atomic layer etching. Materials and reagents are varied systematically, so this pair needn't be a known or workable etch. Each value is the energy of its equation's right side less the left, so a large positive one is a very unfavourable step. What isn't in square brackets is a gas. Each gas is the one written molecule, though some would condense or form dimers, as those of Al and Ga do strongly. Plane-wave PAW DFT, with no zero-point terms. Learned potentials proposed the structures, r²SCAN+rVV10 converged them, and any other method is a single point on those. RPBE has no dispersion term, so can put a state that dispersion binds, as it does a large adsorbed molecule, far too high. This sort of step hasn't been checked against measurements on surfaces."], "members": [{"member": "Ag", "note": "[Ag's share of the crystal] + HI + PMe₃ → AgI(PMe₃) + 0.5 H₂.", "r²SCAN+rVV10": -0.45, "rev-vdW-DF2": -0.52, "RPBE": -0.9}, {"member": "Cu", "note": "[Cu's share of the crystal] + HI + PMe₃ → CuI(PMe₃) + 0.5 H₂.", "r²SCAN+rVV10": -0.47, "rev-vdW-DF2": -0.54, "RPBE": -0.8}], "agreement": {"margin": 0.03, "all methods but RPBE": {"on_each_member's_sign": {"agree": 2, "disagree": 0}, "on_each_pair's_order": {"agree": 0, "disagree": 0, "too_close_to_tell": 1}}, "all methods": {"on_each_member's_sign": {"agree": 2, "disagree": 0}, "on_each_pair's_order": {"agree": 0, "disagree": 0, "too_close_to_tell": 1}}, "rev-vdW-DF2 against r²SCAN+rVV10": {"on_each_member's_sign": {"agree": 2, "disagree": 0}, "on_each_pair's_order": {"agree": 0, "disagree": 0, "too_close_to_tell": 1}, "mean_difference": -0.07, "mean_absolute_difference_as_percent_of_the_mean_size": 15.2, "mean_absolute_difference_in_changes_between_members_as_percent_of_their_mean_size": null}, "RPBE against r²SCAN+rVV10": {"on_each_member's_sign": {"agree": 2, "disagree": 0}, "on_each_pair's_order": {"agree": 0, "disagree": 0, "too_close_to_tell": 1}, "mean_difference": -0.39, "mean_absolute_difference_as_percent_of_the_mean_size": 84.8, "mean_absolute_difference_in_changes_between_members_as_percent_of_their_mean_size": null}}}]}